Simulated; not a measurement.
{"material": "I4/mmm Ba₄Sb₂O(001) on F-43m InP(100)", "family": "junctions of semiconductors and insulators", "design": {"substrate": "InP", "film": "Ba4Sb2O", "fit": 1}, "method": "One abrupt interface between two stoichiometric slabs in vacuum, at 0 K, with the film strained to the substrate. Indices are on the axes of each space group's standard setting. Each crystal was relaxed beforehand in r²SCAN+rVV10 in VASP. The learned potential PET-MAD ranked its faces and endings, and with D3 chose the arrangement, and but for magnetic metals and some other magnets set the film's thinning and inner displacements and each slab's far face, which DFT holds as they are. r²SCAN+rVV10 in our DFT code (PAW, 480 eV, dipole correction) relaxed up to 6 Å on each side of the interface, and the same atoms of each slab alone, for up to three pairs of endings. The values are those of the pair with the highest work of separation less the cost of its two cuts, which is the potential's less what the bare slabs gain in DFT. Band edges are those of the unstrained bulk crystals in HSE06, plus any spin–orbit shift from r²SCAN in VASP, lined up by the atoms' potentials in each slab's middle, and followed to the interface along any field there.", "check_against_measurements": {"summary": "The valence offsets were compared with published measurements on 103 pairs, whatever face was measured, and the conduction offsets on 40, many of them derived from measured gaps. They were 0.91 and 0.93 eV off (root mean square). Half of the valence offsets were within 0.38 eV, but 19 missed by over 1 eV, and the worst by 3.9 eV. Sorted afterwards, those with a face that is said to be made neutral by a partly filled plane, or with a warning of a field, did no better than predicting no change, and those with a gap of over 6 eV were about 1.2 eV off. The work and the dipole are unchecked. About a fifth of the library was added after this comparison: most of its magnets, ordered alloys and semimetals, every crystal of over 24 atoms, and those with Pr, Nd or a noble gas.", "properties": {"valence offset": {"bar": "missed, with a mean error in a change of 0.92 eV, against a bar of 0.35 and 1.76 for predicting no change", "least_change_taken_as_resolved": "0.95 eV"}, "conduction offset": {"bar": "missed, with a mean error in a change of 0.70 eV, against a bar of 0.35 and 1.42 for predicting no change", "least_change_taken_as_resolved": "0.95 eV"}}}, "known_limit": "Our DFT code often warns that a k-mesh, which is shifted off Γ, lacks the crystal's symmetry. For 107 bulk crystals with that warning, the HSE06 gaps were within 0.1 eV of VASP's. Its effect on the slabs is untested.", "warnings": ["Nothing tests how far the two crystals would react in time, or whether this interface could be grown. Other faces, endings or oxygen contents can give very different values."], "caution": "Some of these results are doubtful; see the notes after them.", "substrate": {"formula": "InP", "space_group": "F-43m", "lattice_lengths_A": [5.886, 5.886, 5.886], "face": "(100)", "cells_in_the_ending": 2, "outer_planes_before_relaxing": "In, P₂ at 1.5 Å, In₂ at 2.9 Å", "on_the_relaxed_bare_face": "each element's outermost atom lies at a depth of 0.0 Å for In and 0.3 Å for P", "hse06_gap_eV": 1.38, "r2scan_rvv10_gap_without_spin_orbit_coupling_eV": 1.06, "spin_orbit_coupling_included": true, "bare_ionisation_energy_eV": 5.14, "bare_electron_affinity_eV": 3.76}, "film": {"formula": "Ba4Sb2O", "space_group": "I4/mmm", "lattice_lengths_A": [5.251, 5.251, 18.231], "face": "(001)", "cells_in_the_ending": 1, "outer_planes_before_relaxing": "Ba, Sb at 0.6 Å", "on_the_relaxed_bare_face": "each element's outermost atom lies at a depth of 0.0 Å for Ba, 0.5 Å for Sb and 2.6 Å for O", "note": "The lattice lengths are the unstrained crystal's, and the bare levels the strained film's.", "hse06_gap_eV": 0.96, "r2scan_rvv10_gap_without_spin_orbit_coupling_eV": 0.91, "spin_orbit_coupling_included": true, "bare_ionisation_energy_eV": 3.46, "bare_electron_affinity_eV": 2.51}, "fit": "5 cells of Ba₄Sb₂O(001) on 8 of InP(100), with [120] along [001], in 138.6 Å² and 233 atoms; the film is strained by +0.2% and +0.2% in the plane and +0.0% along its normal", "values": {"valence_offset_eV": 0.71, "conduction_offset_eV": 0.29, "work_of_separation_J_per_m2": 0.89, "shortest_distance_across_A": 2.8, "interface_dipole_eV": -0.96, "alignment": "staggered (type II), with the lower conduction edge in InP and the higher valence edge in Ba₄Sb₂O"}, "standard_errors": {}, "definitions": {"valence_offset_eV": "The film's valence edge less the substrate's.", "conduction_offset_eV": "The film's conduction edge less the substrate's.", "work_of_separation_J_per_m2": "The energy to part the interface into two relaxed slabs, with the film still strained.", "shortest_distance_across_A": "The shortest distance between an atom of the substrate and one of the film.", "interface_dipole_eV": "How far joining raises the film's levels against the substrate's, from where a common vacuum level puts them."}, "search": ["the learned potential PET-MAD, with D3's dispersion, relaxed 32 placings of 2 pairs of endings, and has a work of separation of 0.89 J/m² for this one", "InP(100) is made neutral by a partly filled outer plane, and ends, before relaxing and in 2 cells of its face, in In, P₂ at 1.5 Å, In₂ at 2.9 Å", "Ba₄Sb₂O ends, before relaxing and in one cell of its face, in Ba, Sb at 0.6 Å"], "other_endings": ["in the same DFT with InP ending in P, In₂ at 1.5 Å, P₂ at 2.9 Å, which ranks 0.43 J/m² behind: valence offset +0.79 eV, conduction offset +0.37 eV, dipole −1.88 eV and work of separation 0.79 J/m², with a bare ionisation energy of 6.14 eV for InP and Sb–P nearest across (its joined cell's furthest atom, of P, moved 2.21 Å; less sure, for states deep in a bare slab's gap, a rearranged joined cell, a rearranged bare slab and the start of a reaction or of mixing)"], "bonding": "shortest distance across 2.80 Å (Sb–In, the film's atom first); contacts within 1.17 times their covalent radii and 0.7 Å of both atoms' shortest: Sb–In 2.9 per nm² at 2.80–2.89 Å, Ba–P 7.2 per nm² at 3.04–3.44 Å, Ba–In 2.2 per nm² at 3.46–3.51 Å", "structure": {"cell_A": [[8.324, 8.324, 0.0], [-8.324, 8.324, 0.0], [0.0, 0.0, 61.44]], "symbols": "In P P In In P P In In P P In In P P In In P P In In P P In In P P In In P P In In P P In In P P In In P P In In P P In In P P In In P P In In P P In In P P In In P P In In P P In In P P In In P P In In P P In In P P In In P P In In P P In In P P In In P P In In P P In In P P In In P P In In P P In In P P In In P P In Ba Sb Ba Ba O Sb Ba Ba Sb Ba Ba O Sb Ba Ba Sb Ba Ba O Sb Ba Ba Sb Ba Ba O Sb Ba Ba Sb Ba Ba O Sb Ba Ba Sb Ba Ba O Sb Ba Ba Sb Ba Ba O Sb Ba Ba Sb Ba Ba O Sb Ba Ba Sb Ba Ba O Sb Ba Ba Sb Ba Ba O Sb Ba Ba Sb Ba Ba O Sb Ba Ba Sb Ba Ba O Sb Ba Ba Sb Ba Ba O Sb Ba Ba Sb Ba Ba O Sb Ba Ba Sb Ba Ba O Sb Ba", "substrate_atoms": 128, "positions_from_the_learned_potential_A": [[-0.0, 0.0, 6.55], [0.0, 5.95, 6.76], [0.0, 2.39, 6.76], [-6.24, 10.4, 8.31], [6.24, 10.4, 8.32], [-2.09, 4.16, 9.8], [2.09, 4.16, 9.8], [-0.0, 0.0, 11.27], [0.0, 4.16, 11.27], [-0.0, 6.24, 12.74], [0.0, 2.08, 12.74], [2.08, 2.08, 14.21], [-2.08, 2.08, 14.21], [-2.08, 4.16, 15.68], [2.08, 4.16, 15.68], [-0.0, 0.0, 17.15], [0.0, 4.16, 17.15], [-0.0, 6.24, 18.62], [0.0, 2.08, 18.62], [2.08, 2.08, 20.1], [-2.08, 2.08, 20.1], [-2.08, 4.16, 21.57], [2.08, 4.16, 21.57], [-0.0, 0.0, 23.04], [0.0, 4.16, 23.04], [0.03, 6.26, 24.57], [0.02, 2.11, 24.44], [2.05, 2.31, 25.96], [2.12, 6.28, 26.13], [-2.25, 4.11, 27.55], [2.11, 4.25, 27.77], [-0.19, 5.11, 28.62], [-4.16, 4.17, 6.55], [-4.16, 10.11, 6.76], [-4.16, 6.55, 6.76], [-2.08, 6.24, 8.31], [2.08, 14.57, 8.32], [-6.25, 8.32, 9.8], [-2.07, 8.32, 9.8], [-4.16, 4.16, 11.27], [-4.16, 8.32, 11.27], [-4.16, 10.41, 12.74], [-4.16, 6.24, 12.74], [-2.08, 6.24, 14.21], [-6.24, 6.24, 14.21], [-6.24, 8.32, 15.68], [-2.08, 8.32, 15.68], [-4.16, 4.16, 17.15], [-4.16, 8.32, 17.15], [-4.16, 10.41, 18.62], [-4.16, 6.24, 18.62], [-2.08, 6.24, 20.1], [-6.24, 6.24, 20.1], [-6.24, 8.32, 21.57], [-2.08, 8.32, 21.57], [-4.16, 4.16, 23.04], [-4.16, 8.32, 23.04], [-4.17, 10.43, 24.54], [-4.14, 6.25, 24.47], [-2.12, 6.2, 26.01], [-2.13, 10.29, 26.07], [-6.71, 8.36, 27.1], [-2.22, 8.21, 27.67], [-4.67, 7.99, 28.37], [4.16, 4.17, 6.55], [4.16, 10.11, 6.76], [4.16, 6.55, 6.76], [-2.08, 14.57, 8.31], [2.08, 6.24, 8.32], [2.07, 8.32, 9.8], [6.25, 8.32, 9.8], [4.16, 4.16, 11.27], [4.16, 8.32, 11.27], [4.16, 10.41, 12.74], [4.16, 6.24, 12.74], [6.24, 6.24, 14.21], [2.08, 6.24, 14.21], [2.08, 8.32, 15.68], [6.24, 8.32, 15.68], [4.16, 4.16, 17.15], [4.16, 8.32, 17.15], [4.16, 10.41, 18.62], [4.16, 6.24, 18.62], [6.24, 6.24, 20.1], [2.08, 6.24, 20.1], [2.08, 8.32, 21.57], [6.24, 8.32, 21.57], [4.16, 4.16, 23.04], [4.16, 8.32, 23.04], [4.23, 10.39, 24.49], [4.16, 6.23, 24.56], [-2.06, 14.46, 26.0], [-2.0, 2.12, 25.95], [2.05, 8.45, 27.63], [6.62, 8.27, 27.4], [4.43, 8.8, 28.4], [-0.0, 8.33, 6.55], [0.0, 14.27, 6.76], [0.0, 10.71, 6.76], [2.08, 10.4, 8.31], [-2.08, 10.4, 8.32], [-2.09, 12.48, 9.8], [2.09, 12.48, 9.8], [-0.0, 8.32, 11.27], [0.0, 12.49, 11.27], [-0.0, 14.57, 12.74], [0.0, 10.41, 12.74], [2.08, 10.41, 14.21], [-2.08, 10.41, 14.21], [-2.08, 12.49, 15.68], [2.08, 12.49, 15.68], [-0.0, 8.32, 17.15], [0.0, 12.49, 17.15], [-0.0, 14.57, 18.62], [0.0, 10.41, 18.62], [2.08, 10.41, 20.1], [-2.08, 10.41, 20.1], [-2.08, 12.49, 21.57], [2.08, 12.49, 21.57], [-0.0, 8.32, 23.04], [0.0, 12.49, 23.04], [-0.07, 14.54, 24.44], [-0.03, 10.39, 24.55], [2.13, 10.39, 25.92], [2.03, 14.53, 25.8], [-1.99, 12.39, 27.63], [2.51, 12.54, 27.33], [0.39, 11.97, 28.41], [-4.37, 4.56, 54.89], [-6.04, 7.89, 54.32], [-0.22, 0.4, 51.91], [-5.21, 10.39, 51.91], [0.62, 2.9, 52.24], [-6.04, 7.89, 49.29], [0.62, 2.89, 48.69], [-6.04, 7.89, 45.79], [-4.38, 4.56, 45.19], [-5.21, 10.39, 42.69], [-0.22, 0.4, 42.69], [-6.04, 7.89, 42.69], [0.62, 2.89, 40.18], [-6.04, 7.89, 39.58], [-4.38, 4.56, 36.68], [-6.04, 7.89, 36.08], [-0.19, 0.39, 33.61], [-5.19, 10.41, 33.54], [0.58, 2.83, 34.04], [-5.79, 7.81, 31.02], [0.32, 1.73, 29.29], [0.62, 2.9, 54.89], [-1.04, 6.23, 54.32], [-3.55, 7.06, 51.91], [-0.21, 8.73, 51.91], [-2.71, 9.56, 52.24], [-1.05, 6.22, 49.29], [-2.71, 9.55, 48.69], [-1.05, 6.22, 45.79], [0.62, 2.89, 45.19], [-0.22, 8.72, 42.69], [-3.55, 7.06, 42.69], [-1.05, 6.22, 42.69], [-2.71, 9.55, 40.18], [-1.05, 6.22, 39.58], [0.62, 2.89, 36.68], [-1.05, 6.22, 36.08], [-3.5, 7.05, 33.62], [-0.29, 8.74, 33.65], [-2.73, 9.58, 33.98], [-1.08, 6.16, 31.09], [-2.61, 10.29, 30.04], [2.29, 7.89, 54.89], [0.62, 11.22, 54.32], [-1.88, 12.05, 51.91], [1.45, 13.72, 51.91], [-1.04, 14.55, 52.24], [0.62, 11.22, 49.29], [-1.05, 14.55, 48.69], [0.62, 11.22, 45.79], [2.28, 7.89, 45.19], [1.45, 13.72, 42.69], [-1.88, 12.05, 42.69], [0.62, 11.22, 42.69], [-1.05, 14.55, 40.18], [0.62, 11.22, 39.58], [2.28, 7.89, 36.68], [0.62, 11.22, 36.08], [-1.9, 12.11, 33.7], [1.48, 13.76, 33.58], [-1.0, 14.6, 33.98], [0.59, 11.28, 31.13], [-1.54, 14.58, 30.01], [-1.04, 14.55, 54.89], [5.62, 9.56, 54.32], [3.11, 10.39, 51.91], [-1.88, 3.73, 51.91], [-4.37, 4.56, 52.24], [5.61, 9.55, 49.29], [-4.38, 4.56, 48.69], [5.61, 9.55, 45.79], [-1.05, 14.55, 45.19], [-1.88, 3.73, 42.69], [3.11, 10.39, 42.69], [5.61, 9.55, 42.69], [-4.38, 4.56, 40.18], [5.61, 9.55, 39.58], [-1.05, 14.55, 36.68], [5.61, 9.55, 36.08], [3.09, 10.42, 33.65], [-1.87, 3.68, 33.59], [-4.36, 4.55, 33.93], [5.4, 9.49, 31.06], [-4.23, 4.44, 30.06], [-2.71, 9.56, 54.89], [3.95, 4.56, 54.32], [1.45, 5.39, 51.91], [4.78, 7.06, 51.91], [2.29, 7.89, 52.24], [3.95, 4.56, 49.29], [2.28, 7.89, 48.69], [3.95, 4.56, 45.79], [-2.71, 9.55, 45.19], [4.78, 7.06, 42.69], [1.45, 5.39, 42.69], [3.95, 4.56, 42.69], [2.28, 7.89, 40.18], [3.95, 4.56, 39.58], [-2.71, 9.55, 36.68], [3.95, 4.56, 36.08], [1.46, 5.27, 33.64], [4.77, 7.05, 33.69], [2.2, 7.89, 33.55], [4.01, 4.7, 31.29], [2.05, 7.66, 30.74]], "relaxed_positions_A": [[-0.0, 0.0, 6.55], [0.0, 5.95, 6.76], [0.0, 2.39, 6.76], [-6.24, 10.4, 8.31], [6.24, 10.4, 8.32], [-2.09, 4.16, 9.8], [2.09, 4.16, 9.8], [0.0, 0.0, 11.27], [0.0, 4.16, 11.27], [0.0, 6.24, 12.74], [0.0, 2.08, 12.74], [2.08, 2.08, 14.21], [-2.08, 2.08, 14.21], [-2.08, 4.16, 15.68], [2.08, 4.16, 15.68], [0.0, 0.0, 17.15], [0.0, 4.16, 17.15], [0.0, 6.24, 18.62], [0.0, 2.08, 18.62], [2.08, 2.08, 20.1], [-2.08, 2.08, 20.1], [-2.08, 4.16, 21.57], [2.08, 4.16, 21.57], [0.0, 0.0, 23.04], [0.0, 4.16, 23.04], [0.02, 6.26, 24.58], [0.02, 2.1, 24.45], [2.05, 2.31, 25.96], [2.12, 6.29, 26.13], [-2.22, 4.09, 27.57], [2.12, 4.26, 27.75], [-0.16, 5.13, 28.63], [-4.16, 4.17, 6.55], [-4.16, 10.11, 6.76], [-4.16, 6.55, 6.76], [-2.08, 6.24, 8.31], [2.08, 14.57, 8.32], [-6.25, 8.32, 9.8], [-2.07, 8.32, 9.8], [-4.16, 4.16, 11.27], [-4.16, 8.32, 11.27], [-4.16, 10.41, 12.74], [-4.16, 6.24, 12.74], [-2.08, 6.24, 14.21], [-6.24, 6.24, 14.21], [-6.24, 8.32, 15.68], [-2.08, 8.32, 15.68], [-4.16, 4.16, 17.15], [-4.16, 8.32, 17.15], [-4.16, 10.41, 18.62], [-4.16, 6.24, 18.62], [-2.08, 6.24, 20.1], [-6.24, 6.24, 20.1], [-6.24, 8.32, 21.57], [-2.08, 8.32, 21.57], [-4.16, 4.16, 23.04], [-4.16, 8.32, 23.04], [-4.17, 10.43, 24.53], [-4.14, 6.24, 24.47], [-2.13, 6.19, 26.02], [-2.13, 10.28, 26.06], [-6.69, 8.37, 27.11], [-2.21, 8.22, 27.66], [-4.66, 8.0, 28.41], [4.16, 4.17, 6.55], [4.16, 10.11, 6.76], [4.16, 6.55, 6.76], [-2.08, 14.57, 8.31], [2.08, 6.24, 8.32], [2.07, 8.32, 9.8], [6.25, 8.32, 9.8], [4.16, 4.16, 11.27], [4.16, 8.32, 11.27], [4.16, 10.41, 12.74], [4.16, 6.24, 12.74], [6.24, 6.24, 14.21], [2.08, 6.24, 14.21], [2.08, 8.32, 15.68], [6.24, 8.32, 15.68], [4.16, 4.16, 17.15], [4.16, 8.32, 17.15], [4.16, 10.41, 18.62], [4.16, 6.24, 18.62], [6.24, 6.24, 20.1], [2.08, 6.24, 20.1], [2.08, 8.32, 21.57], [6.24, 8.32, 21.57], [4.16, 4.16, 23.04], [4.16, 8.32, 23.04], [4.22, 10.39, 24.49], [4.15, 6.23, 24.56], [-2.07, 14.45, 26.0], [-2.0, 2.11, 25.95], [2.03, 8.45, 27.63], [6.59, 8.26, 27.41], [4.41, 8.83, 28.41], [-0.0, 8.33, 6.55], [0.0, 14.27, 6.76], [0.0, 10.71, 6.76], [2.08, 10.4, 8.31], [-2.08, 10.4, 8.32], [-2.09, 12.48, 9.8], [2.09, 12.48, 9.8], [0.0, 8.32, 11.27], [0.0, 12.49, 11.27], [0.0, 14.57, 12.74], [0.0, 10.41, 12.74], [2.08, 10.41, 14.21], [-2.08, 10.41, 14.21], [-2.08, 12.49, 15.68], [2.08, 12.49, 15.68], [0.0, 8.32, 17.15], [0.0, 12.49, 17.15], [0.0, 14.57, 18.62], [0.0, 10.41, 18.62], [2.08, 10.41, 20.1], [-2.08, 10.41, 20.1], [-2.08, 12.49, 21.57], [2.08, 12.49, 21.57], [0.0, 8.32, 23.04], [0.0, 12.49, 23.04], [-0.06, 14.54, 24.44], [-0.02, 10.39, 24.55], [2.14, 10.4, 25.92], [2.04, 14.54, 25.82], [-2.01, 12.38, 27.63], [2.49, 12.54, 27.34], [0.38, 11.93, 28.42], [-4.37, 4.57, 54.89], [-6.04, 7.9, 54.33], [-0.22, 0.4, 51.92], [-5.21, 10.4, 51.92], [0.62, 2.9, 52.25], [-6.04, 7.89, 49.3], [0.62, 2.9, 48.7], [-6.04, 7.89, 45.8], [-4.38, 4.56, 45.2], [-5.21, 10.39, 42.69], [-0.22, 0.4, 42.69], [-6.04, 7.89, 42.69], [0.62, 2.9, 40.19], [-6.04, 7.89, 39.59], [-4.38, 4.56, 36.69], [-6.04, 7.89, 36.09], [-0.19, 0.4, 33.61], [-5.19, 10.41, 33.56], [0.58, 2.83, 34.07], [-5.8, 7.8, 31.02], [0.29, 1.75, 29.23], [0.62, 2.9, 54.89], [-1.04, 6.23, 54.33], [-3.55, 7.06, 51.92], [-0.21, 8.73, 51.92], [-2.71, 9.56, 52.25], [-1.05, 6.23, 49.3], [-2.71, 9.56, 48.7], [-1.05, 6.23, 45.8], [0.62, 2.9, 45.2], [-0.22, 8.72, 42.69], [-3.55, 7.06, 42.69], [-1.05, 6.23, 42.69], [-2.71, 9.56, 40.19], [-1.05, 6.23, 39.59], [0.62, 2.9, 36.69], [-1.05, 6.23, 36.09], [-3.51, 7.05, 33.63], [-0.29, 8.74, 33.66], [-2.74, 9.58, 33.98], [-1.07, 6.16, 31.09], [-2.6, 10.28, 30.05], [2.29, 7.9, 54.89], [0.62, 11.23, 54.33], [-1.88, 12.05, 51.92], [1.45, 13.73, 51.92], [-1.04, 14.56, 52.25], [0.62, 11.22, 49.3], [-1.05, 14.55, 48.7], [0.62, 11.22, 45.8], [2.28, 7.89, 45.2], [1.45, 13.72, 42.69], [-1.88, 12.05, 42.69], [0.62, 11.22, 42.69], [-1.05, 14.55, 40.19], [0.62, 11.22, 39.59], [2.28, 7.89, 36.69], [0.62, 11.22, 36.09], [-1.9, 12.12, 33.72], [1.47, 13.76, 33.6], [-1.0, 14.6, 33.99], [0.61, 11.27, 31.14], [-1.51, 14.58, 29.99], [-1.04, 14.55, 54.89], [5.62, 9.56, 54.33], [3.11, 10.39, 51.92], [-1.88, 3.74, 51.92], [-4.37, 4.57, 52.25], [5.61, 9.56, 49.3], [-4.38, 4.56, 48.7], [5.61, 9.56, 45.8], [-1.05, 14.55, 45.2], [-1.88, 3.73, 42.69], [3.11, 10.39, 42.69], [5.61, 9.56, 42.69], [-4.38, 4.56, 40.19], [5.61, 9.56, 39.59], [-1.05, 14.55, 36.69], [5.61, 9.56, 36.09], [3.09, 10.42, 33.68], [-1.87, 3.69, 33.61], [-4.36, 4.56, 33.95], [5.39, 9.5, 31.05], [-4.23, 4.43, 30.05], [-2.71, 9.56, 54.89], [3.95, 4.57, 54.33], [1.45, 5.4, 51.92], [4.78, 7.07, 51.92], [2.29, 7.9, 52.25], [3.95, 4.56, 49.3], [2.28, 7.89, 48.7], [3.95, 4.56, 45.8], [-2.71, 9.56, 45.2], [4.78, 7.06, 42.69], [1.45, 5.4, 42.69], [3.95, 4.56, 42.69], [2.28, 7.89, 40.19], [3.95, 4.56, 39.59], [-2.71, 9.56, 36.69], [3.95, 4.56, 36.09], [1.45, 5.27, 33.64], [4.77, 7.06, 33.7], [2.2, 7.9, 33.57], [4.01, 4.71, 31.29], [2.05, 7.69, 30.76]], "largest_force_eV_per_A": 0.026}, "notes_on_the_results": {"warnings": ["InP's bare levels, and so the dipole, are those of its partly filled plane, and may be far from a real surface's. So may the line-up, where the crystals hardly bond.", "The joined cell has rearranged, moving an atom of Ba in Ba₄Sb₂O by 1.7 Å, and another search could end elsewhere.", "The crystals have begun to react or mix, and the values include that. These atoms have lost at least half of their shortest bonds to their own crystal, and are bonded to the other: 1 Ba of Ba₄Sb₂O (from O to P)."]}, "run_times": ["structure search with the learned potential PET-MAD and D3 (233 atoms): 425 s on 16 vCPUs (AMD EPYC).", "r²SCAN+rVV10 potentials and edges of a bulk crystal in our DFT code, 2 runs (2 to 7 atoms): 7 to 13 s each on 16 vCPUs (AMD EPYC, Intel Xeon).", "HSE06 band edges of a bulk crystal in our DFT code, 2 runs (2 to 7 atoms): 7 to 19 s each on 16 vCPUs (AMD EPYC, Intel Xeon).", "r²SCAN+rVV10 relaxation of a slab in our DFT code, 5 runs (105 to 233 atoms): 94 to 2,065 s each on 16 vCPUs (AMD EPYC, Intel Xeon).", "r²SCAN+rVV10 single point of a slab in our DFT code, 5 runs (105 to 233 atoms): 60 to 1,126 s each on 16 vCPUs (AMD EPYC)."]}